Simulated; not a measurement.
{"reaction": "MoO2Br2 + CH4 → Mo(CH3O)(OH)Br2", "what": "[3+2] addition in the gas: the H–CH3 bond of CH4 splits between two oxo ligands, which reduces the Mo.", "about": "One reaction of two uncharged molecules in the gas. The first is a precursor for atomic layer or chemical vapour deposition, a fragment of one or the product of its earlier exchanges, and the other a co-reactant, etchant, by-product or radical that it may meet. Such reactions run where doses overlap, and are only analogues of those on a surface. The reaction was listed by rule, so the same pair may react faster in another way, and its molecules may never have been made. Each is taken as a monomer, though some, such as BH3 and many of Al's, dimerise. Formulas show which atoms are joined, and no multiple bonds.", "method": {"program": "PySCF 2.15.1, in Gaussian basis sets with density fitting. Elements beyond Kr have scalar-relativistic core potentials, and lighter ones no relativity.", "search": "The learned potential OrbMol-v2 searched each molecule's shapes, conformers and spins. It sought the path from random guesses with the bonds half made, and by drawing the free molecules together, and followed each saddle down on both sides. Isomers of one complex are taken to interconvert freely.", "structures": "The lowest few forms of each molecule and the lowest path's saddles were relaxed in ωB97X-D3(BJ), in def2-TZVP with def2-SVP on C and H. So were that path's intermediates, and the reactants' complex and the deepest one where the potential binds them by over 34 kJ/mol, in one whole spin. That functional also gave the harmonic vibrations (by finite differences), the dipoles, the Mayer bond orders and the Hirshfeld charges, whose free atoms are spherical, spin-restricted Hartree–Fock ones.", "energies": "Single points on those structures in def2-TZVPD, with no counterpoise correction. ωB97M-V is the main method, and each molecule has the spin that is lowest in it. Open shells are unrestricted, and so is a singlet saddle, pair's complex or molecule with a partly filled d shell, where ωB97X-D3(BJ) finds that lower. Those states were tested for stability only in that functional, from which the others start. The d⁰ molecules of Cr, Ru and Os were tested too, unless a doubt says otherwise, but are taken as open shells only where all four functionals prefer that by 8 kJ/mol or more, since exact exchange favours it. Other singlet molecules are restricted and untested. r²SCAN has no exact exchange, and usually puts barriers too low. Spin–orbit coupling is left out, but for the levels of free O, OH and halogen atoms, which are from separate first-order PBE0 runs in our DFT code.", "CCSD(T)": "On restricted Hartree–Fock orbitals with a frozen core, in def2-TZVPP, plus MP2's change on going to def2-QZVPP. It isn't extrapolated to a complete basis. Transition metals' outer s and p shells, and the d shells of Ga to Br and In to I, are correlated in these valence bases with no counterpoise correction, which overbinds their saddles and complexes (by up to 26 kJ/mol, or 39%, in a few tests in MP2).", "thermal_terms": "Ideal gases at 1 bar, of rigid rotors with unscaled harmonic vibrations, each in one conformer. The entropy of modes under about 100 cm⁻¹ is damped by Grimme's formula. All the methods share these terms.", "rates": "Transition-state theory from the free reactants over each saddle, with Eckart's tunnelling. That is in series with their meeting, as hard spheres 5 Å across, and with the products' parting, by detailed balance with such a meeting (or for a single product, with its falling apart at kT/h). They're forward rates, in the limit of high pressure, with any complex in a steady state. An error of 10 kJ/mol changes one eightfold at 300 °C. The shared entropies' error can be tenfold too, and isn't in the spread."}, "known_errors": ["Against measurements on small molecules, ωB97M-V missed three of our five marks. Its reaction enthalpies are off by 7 kJ/mol on average (8%) in 27 cases with no transition metal, which passed, and by 20 (24%) in 14 with one, which missed. Its 16 rates of abstraction are off threefold on average, which passed. Its 12 other rates are off twentyfold, and their changes between like cases by 106%, which missed. The worst are its only two of transition metals: Ti(NMe2)4 with NH3 is ten million times too slow, for no known reason, and Fe(CO)4 with H2, which changes spin, 20,000 times too fast. Its 20 activation energies are off by 7 kJ/mol (42%), which missed. In that order CCSD(T), which lacks that Ti case, is off by 6%, 16%, elevenfold, eightfold and 21%. Four more cases have no calculated rate. Nearly all the rates are of silanes and germanes, and none is of Mo, W, Ru, Rh or Ir, nor of an exchange between centres, a silylation, an addition to an oxo or a transfer of O.", "In 47 random cases with a rate, most of them small, a separate search from other random starts gave one over ten times higher in 1 (2%), by 300,000 times, and over ten times lower in 2.", "DFT refines only the potential's lowest saddle for a stage, unless that fails. "], "molecules": {"MoO2Br2": {"spin": "singlet", "charges_e": ["Mo +0.83"], "dipole_D": 1.25, "symmetry_number": 2}, "CH4": {"spin": "singlet", "reacting_bonds": ["H–C 1.10 Å, order 1.00"], "dipole_D": 0.0, "symmetry_number": 12}, "Mo(CH3O)(OH)Br2": {"spin": "triplet", "other_spins_over_it_kJ_mol": {"singlet, as one determinant that mixes spins (⟨S²⟩ is 1.00 in ωB97M-V), so the pure spin's gap can be twice this": {"ωB97M-V": 35.5, "PW6B95-D3(BJ)": 32.0, "PBE0-D3(BJ)": 34.8, "r²SCAN-D4": 40.6}}, "reacting_bonds": ["H–O 0.97 Å, order 0.93", "C–O 1.42 Å, order 0.86"], "charges_e": ["Mo +0.70", "C -0.02"], "dipole_D": 2.77, "symmetry_number": 1}}, "the_parted_bond_in_the_product": "H–C 4.69 Å, order 0.00", "reaction_enthalpy_at_298_K_kJ_mol": {"ωB97M-V": 81.8, "PW6B95-D3(BJ)": 102.0, "PBE0-D3(BJ)": 95.5, "r²SCAN-D4": 146.0, "CCSD(T)": 142.2, "range": "64.2 kJ/mol, 57% of their mean size", "signs": "agree"}, "of_which_zero_point_kJ_mol": 10.0, "reaction_entropy_at_298_K_J_mol_K": -102.7, "ωB97M-V_reaction_free_energy_at_1_bar_kJ_mol": {"100 °C": 121.0, "200 °C": 132.4, "300 °C": 143.7, "400 °C": 155.0}, "paths": [{"whole_spin": "singlet", "tries": 192, "path": "The lowest found. A lower one may exist.", "stages": [{"saddle_between": "the reactants' complex and the product, by descents in DFT", "imaginary_mode_cm-1": "732i", "enthalpy_over_the_free_reactants_at_298_K_kJ_mol": {"ωB97M-V": 339.9, "PW6B95-D3(BJ)": 325.8, "PBE0-D3(BJ)": 318.0, "r²SCAN-D4": 317.8, "CCSD(T)": 317.5, "range": "22.4 kJ/mol, 7% of their mean size", "signs": "agree"}, "of_which_zero_point_kJ_mol": 0.7, "entropy_at_298_K_J_mol_K": -137.2, "parting": ["H–C 1.70 Å, order 0.27"], "forming": ["H–O 1.05 Å, order 0.73", "C–O 1.95 Å, order 0.47"], "other_bonds_between_the_two": ["Mo–C 3.21 Å, order 0.30"], "charge_on_the_first_reactants_atoms_e": -0.16, "structure_Å": "Mo 0.00 0.00 0.00; Br 2.28 0.31 -0.63; Br -0.67 0.05 2.28; O -1.01 1.04 -0.93; O -0.73 -1.39 -0.87; C -2.26 0.35 -2.26; H -1.78 0.93 -3.05; H -2.59 -0.63 -2.64; H -1.41 -0.92 -1.51; H -3.08 0.88 -1.78"}]}, {"whole_spin": "triplet", "tries": 240, "path": "None was found, which doesn't show that the reaction is slow."}], "rates": {"whole_spin": "singlet", "caution": "Some of these results are doubtful; see the notes after them.", "°C": [100, 200, 300, 400], "log10_rate_constant_cm3_per_molecule_and_s": {"ωB97M-V": [-61.1, -51.0, -44.3, -39.6], "PW6B95-D3(BJ)": [-59.1, -49.4, -43.1, -38.6], "PBE0-D3(BJ)": [-58.0, -48.5, -42.3, -38.0], "r²SCAN-D4": [-58.0, -48.5, -42.3, -37.9], "CCSD(T)": [-57.9, -48.5, -42.3, -37.9], "range": [3.2, 2.5, 2.0, 1.7]}, "ωB97M-V_log10_chance_per_collision": [-51.8, -41.8, -35.2, -30.5], "ωB97M-V_limited_at_300_°C_by": "a saddle", "ωB97M-V_tunnelling_factor_at_the_highest_saddle": [1.4, 1.2, 1.2, 1.1], "notes_on_the_results": {"caution": ["The triplet path has no rate, and may lie lower, so the real rate may be far higher than the one given."]}}, "doubts": ["A single product has to lose its energy in collisions, so at a reactor's low pressure the rate can be far lower, or the product may fall apart in another way.", "Some of these results are doubtful; see the notes after them."], "notes_on_the_results": {"doubts": ["The rate is the singlet path's, which the products in their lowest spins can reach only by a change of spin. That crossing wasn't calculated, and can make it far slower, unless they can first form in that spin at little cost.", "The triplet path has no rate, and may lie lower, so the real rate may be far higher than the one given."]}, "run_times": ["search over shapes, conformers and spins, with the learned potential OrbMol-v2, 3 runs (5 to 10 atoms): 9 to 53 s each on 4 vCPUs (AMD EPYC, Intel Xeon).", "ωB97X-D3(BJ) relaxations and vibrations, and single points in four functionals, in PySCF, 2 runs (5 to 10 atoms): 280 to 3,069 s each on 8 vCPUs (AMD EPYC).", "ωB97X-D3(BJ) relaxations and vibrations, and single points in four functionals, in PySCF (5 atoms): 15 s on 4 vCPUs (AMD EPYC).", "search for a reaction's path, with the learned potential OrbMol-v2, 4 runs (10 atoms): 225 to 399 s each on 16 vCPUs (AMD EPYC).", "ωB97X-D3(BJ) saddle search and vibrations, and single points in four functionals, in PySCF (10 atoms): 6,895 s on 8 vCPUs (AMD EPYC).", "CCSD(T) in a triple-zeta basis, and MP2 in that and a quadruple-zeta one, in PySCF (10 atoms): 3,081 s on 16 vCPUs (AMD EPYC).", "CCSD(T) in a triple-zeta basis, and MP2 in that and a quadruple-zeta one, in PySCF (5 atoms): 796 s on 8 vCPUs (AMD EPYC).", "CCSD(T) in a triple-zeta basis, and MP2 in that and a quadruple-zeta one, in PySCF (5 atoms): 7 s on 4 vCPUs (AMD EPYC).", "CCSD(T) in a triple-zeta basis, and MP2 in that and a quadruple-zeta one, in PySCF (10 atoms): 6,323 s on 32 vCPUs (AMD EPYC)."]}